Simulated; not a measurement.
{"series": "The slip by 1/2[1 -1 0] on (1 1 1), in the shuffle set in zinc-blende CdTe, by free carriers", "what_changes": "the free carriers", "about": "These values are gathered from the members' own records, and the series may have further members that aren't given here. A pair of members is compared in the methods that have both. The methods disagree on it if two put it in opposite orders, each by more than any stated margin, and it's otherwise too close to tell if one is within that margin. Signs are counted likewise. A percentage is null where the mean size is within the margin. Agreement between methods doesn't show that they're right.", "quantities": [{"quantity": "the highest energy on the straight path, in mJ/m²", "methods_and_checks": [{"for": ["10×10²⁰ free electrons per cm³", "2×10²⁰ free electrons per cm³", "2×10²⁰ free holes per cm³", "10×10²⁰ free holes per cm³"], "about": "r²SCAN relaxed a member in the DFT code, with plane waves and PAW, and any other functional is a single point on that structure, scaled to its own volume but for HSE06 and TASK. The carriers have a uniform background of opposite charge in place of dopants, in the neutral crystal's lattice. The smearing weakens their binding, and a deep level can draw only on the carriers of this short cell. The energy of slip hasn't been checked against measurements. The effect of strain or of carriers hasn't been checked against measurements."}, {"for": ["none"], "about": "r²SCAN relaxed a member in the DFT code, with plane waves and PAW, and any other functional is a single point on that structure, scaled to its own volume but for HSE06 and TASK. The energy of slip hasn't been checked against measurements."}], "members": [{"member": "10×10²⁰ free electrons per cm³", "r2SCAN": 349.0, "HSE06": 375.0, "PBEsol": 328.0, "LDA": 339.0}, {"member": "2×10²⁰ free electrons per cm³", "r2SCAN": 467.0, "HSE06": 494.0, "PBEsol": 442.0, "LDA": 467.0}, {"member": "none", "r2SCAN": 485.0, "HSE06": 511.0, "PBEsol": 458.0, "LDA": 487.0}, {"member": "2×10²⁰ free holes per cm³", "r2SCAN": 478.0, "HSE06": 503.0, "PBEsol": 455.0, "LDA": 485.0}, {"member": "10×10²⁰ free holes per cm³", "r2SCAN": 449.0, "HSE06": 468.0, "PBEsol": 430.0, "LDA": 461.0}], "agreement": {"margin": 5.0, "all methods": {"on_each_member's_sign": {"agree": 5, "disagree": 0}, "on_each_pair's_order": {"agree": 9, "disagree": 0, "too_close_to_tell": 1}}, "HSE06 against r2SCAN": {"on_each_member's_sign": {"agree": 5, "disagree": 0}, "on_each_pair's_order": {"agree": 10, "disagree": 0}, "mean_difference": 24.6, "mean_absolute_difference_as_percent_of_the_mean_size": 5.5, "mean_absolute_difference_in_changes_between_members_as_percent_of_their_mean_size": 5.6}, "PBEsol against r2SCAN": {"on_each_member's_sign": {"agree": 5, "disagree": 0}, "on_each_pair's_order": {"agree": 9, "disagree": 0, "too_close_to_tell": 1}, "mean_difference": -23.0, "mean_absolute_difference_as_percent_of_the_mean_size": 5.2, "mean_absolute_difference_in_changes_between_members_as_percent_of_their_mean_size": 6.6}, "LDA against r2SCAN": {"on_each_member's_sign": {"agree": 5, "disagree": 0}, "on_each_pair's_order": {"agree": 9, "disagree": 0, "too_close_to_tell": 1}, "mean_difference": 2.2, "mean_absolute_difference_as_percent_of_the_mean_size": 1.4, "mean_absolute_difference_in_changes_between_members_as_percent_of_their_mean_size": 16.9}}}, {"quantity": "the highest energy on the path that relaxes sideways, in mJ/m²", "methods_and_checks": [{"for": ["10×10²⁰ free electrons per cm³", "2×10²⁰ free electrons per cm³", "2×10²⁰ free holes per cm³", "10×10²⁰ free holes per cm³"], "about": "r²SCAN relaxed a member in the DFT code, with plane waves and PAW, and any other functional is a single point on that structure, scaled to its own volume but for HSE06 and TASK. The carriers have a uniform background of opposite charge in place of dopants, in the neutral crystal's lattice. The smearing weakens their binding, and a deep level can draw only on the carriers of this short cell. The energy of slip hasn't been checked against measurements. The effect of strain or of carriers hasn't been checked against measurements."}, {"for": ["none"], "about": "r²SCAN relaxed a member in the DFT code, with plane waves and PAW, and any other functional is a single point on that structure, scaled to its own volume but for HSE06 and TASK. The energy of slip hasn't been checked against measurements."}], "members": [{"member": "10×10²⁰ free electrons per cm³", "r2SCAN": 225.0, "HSE06": 275.0, "PBEsol": 202.0, "LDA": 198.0}, {"member": "2×10²⁰ free electrons per cm³", "r2SCAN": 387.0, "HSE06": 430.0, "PBEsol": 367.0, "LDA": 383.0}, {"member": "none", "r2SCAN": 407.0, "HSE06": 447.0, "PBEsol": 388.0, "LDA": 408.0}, {"member": "2×10²⁰ free holes per cm³", "r2SCAN": 404.0, "HSE06": 443.0, "PBEsol": 387.0, "LDA": 409.0}, {"member": "10×10²⁰ free holes per cm³", "r2SCAN": 390.0, "HSE06": 426.0, "PBEsol": 377.0, "LDA": 401.0}], "agreement": {"margin": 5.0, "all methods": {"on_each_member's_sign": {"agree": 5, "disagree": 0}, "on_each_pair's_order": {"agree": 8, "disagree": 0, "too_close_to_tell": 2}}, "HSE06 against r2SCAN": {"on_each_member's_sign": {"agree": 5, "disagree": 0}, "on_each_pair's_order": {"agree": 8, "disagree": 0, "too_close_to_tell": 2}, "mean_difference": 41.6, "mean_absolute_difference_as_percent_of_the_mean_size": 11.5, "mean_absolute_difference_in_changes_between_members_as_percent_of_their_mean_size": 8.4}, "PBEsol against r2SCAN": {"on_each_member's_sign": {"agree": 5, "disagree": 0}, "on_each_pair's_order": {"agree": 8, "disagree": 0, "too_close_to_tell": 2}, "mean_difference": -18.4, "mean_absolute_difference_as_percent_of_the_mean_size": 5.1, "mean_absolute_difference_in_changes_between_members_as_percent_of_their_mean_size": 6.0}, "LDA against r2SCAN": {"on_each_member's_sign": {"agree": 5, "disagree": 0}, "on_each_pair's_order": {"agree": 8, "disagree": 0, "too_close_to_tell": 2}, "mean_difference": -2.8, "mean_absolute_difference_as_percent_of_the_mean_size": 2.6, "mean_absolute_difference_in_changes_between_members_as_percent_of_their_mean_size": 22.3}}}]}